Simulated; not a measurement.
{"material": "Pm-3n Nb₃Ge(110) on Pnma GdGaO₃(100)", "family": "metals on semiconductors and insulators", "design": {"substrate": "GdGaO3", "film": "Nb3Ge", "fit": 1}, "method": "One abrupt interface between two stoichiometric slabs in vacuum, at 0 K, with the film strained to the substrate. Indices are on the axes of each space group's standard setting. Each crystal was relaxed beforehand in r²SCAN+rVV10 in VASP. The learned potential PET-MAD ranked its faces and endings, and with D3 chose the arrangement, and but for magnetic metals and some other magnets set the film's thinning and inner displacements and each slab's far face, which DFT holds as they are. r²SCAN+rVV10 in our DFT code (PAW, 480 eV, dipole correction) relaxed up to 6 Å on each side of the interface, and the same atoms of each slab alone, for up to three pairs of endings. The values are those of the pair with the highest work of separation less the cost of its two cuts, which is the potential's less what the bare slabs gain in DFT. Band edges are those of the unstrained bulk crystals in HSE06, plus any spin–orbit shift from r²SCAN in VASP, lined up by the atoms' potentials in each slab's middle, and followed to the interface along any field there.", "check_against_measurements": {"summary": "The barriers were compared with published measurements on 249 pairs, whatever face was measured and with a pair's two barriers related by its measured gap, and were 0.45 eV off for electrons and 0.53 for holes (root mean square), with the largest misses on wide gaps. Their differences between two substrates under one metal beat predicting none, though for electrons only narrowly without the gaps of over 5 eV, but those between two metals on one substrate didn't: they were 0.44 eV off against 0.38, though 70% of those measured at 0.2 eV or more had the right sign. The works were compared with those of 62 pairs, mostly from liquid drops on ceramics or glass and then raised by 28% (the median by which the solid metals' calculated surface energies exceed their liquids' measured surface tensions), and were 0.76 J/m² too high on average, most of all on nitrides, SiC and diamond, and their differences were worse than predicting none (1.04 against 0.54 J/m²). The dipole is unchecked. Where two metals' barriers were calculated to differ by 0.65 eV or more, the measured difference was typically a third of that, so a ranking of metals is the calculation's, and may not hold in real contacts. The 25 electron barriers that were calculated at 0.6 eV or less, with 1.5 eV or more for holes, were 0.5 eV too low on average. About a fifth of the library was added after this comparison: most of its magnets, ordered alloys and semimetals, every crystal of over 24 atoms, and those with Pr, Nd or a noble gas. Eleven electron barriers with those metals, seven of them Cr's, were then 0.77 eV off, or 0.43 without Cr on BN, which was 2.2 eV too low. Three more were stopped unfinished.", "properties": {"electron barrier": {"bar": "missed, with an error in a change of substrate of 0.63 eV, against a bar of 0.40 and 1.31 for predicting no change", "least_change_taken_as_resolved": "0.65 eV"}, "hole barrier": {"bar": "missed, with an error in a change of substrate of 0.80 eV, against a bar of 0.40 and 1.71 for predicting no change", "least_change_taken_as_resolved": "0.8 eV"}}, "failed": {"a barrier's change between two metals on one substrate": "an error of 0.44 eV, against a bar of 0.40 and 0.38 for predicting no change", "work of separation": "an error in a change of 1.04 J/m², against a bar of 0.45 and 0.54 for predicting no change"}}, "known_limit": "Against measurements of liquid metals on crystals with a gap, this method's works of separation did worse than predicting no change. They are those of ideal, clean faces, and can be many times the measured ones, above all on diamond, SiC and nitrides. Where our DFT code holds a lanthanide's 4f shell in the core, it uses pslibrary's PAW files with an added f projector. That projector was set by agreement with VASP, so a repeat in VASP isn't wholly independent.", "warnings": ["The 4f electrons of Gd are held in the core, as for a trivalent atom, by pslibrary's PAW files with an added f projector that was set by agreement with VASP.", "Nothing tests how far the two crystals would react in time, or whether this interface could be grown. Other faces, endings or oxygen contents can give very different values."], "caution": "Some of these results are doubtful; see the notes after them.", "substrate": {"formula": "GdGaO3", "space_group": "Pnma", "lattice_lengths_A": [5.528, 7.578, 5.285], "face": "(100)", "cells_in_the_ending": 1, "outer_planes_before_relaxing": "O₂, GdO at 0.8 Å, Ga₂O at 1.2 Å, Gd at 1.5 Å", "on_the_relaxed_bare_face": "each element's outermost atom lies at a depth of 0.0 Å for O, 0.6 Å for Gd and 1.0 Å for Ga", "hse06_gap_eV": 5.82, "r2scan_rvv10_gap_without_spin_orbit_coupling_eV": 4.77, "spin_orbit_coupling_included": true, "bare_ionisation_energy_eV": 7.8, "bare_electron_affinity_eV": 1.98}, "film": {"formula": "Nb3Ge", "space_group": "Pm-3n", "lattice_lengths_A": [5.134, 5.134, 5.134], "face": "(110)", "cells_in_the_ending": 1, "outer_planes_before_relaxing": "Nb₂, Nb₂ at 0.9 Å, Nb₂ at 1.8 Å, Ge₂ at 2.7 Å", "on_the_relaxed_bare_face": "each element's outermost atom lies at a depth of 0.0 Å for Nb and 2.6 Å for Ge", "note": "The lattice lengths are the unstrained crystal's, and the bare levels the strained film's.", "bare_work_function_eV": 3.61}, "fit": "1 cell of Nb₃Ge(110) on 1 of GdGaO₃(100), with [001] along [001], in 40.1 Å² and 102 atoms; the film is strained by +4.4% and +2.9% in the plane and −2.7% along its normal", "values": {"electron_barrier_eV": 2.01, "hole_barrier_eV": 3.82, "work_of_separation_J_per_m2": 2.98, "shortest_distance_across_A": 2.0, "interface_dipole_eV": -0.37}, "standard_errors": {}, "definitions": {"electron_barrier_eV": "The substrate's conduction edge less the Fermi level.", "hole_barrier_eV": "The Fermi level less the substrate's valence edge.", "work_of_separation_J_per_m2": "The energy to part the interface into two relaxed slabs, with the film still strained.", "shortest_distance_across_A": "The shortest distance between an atom of the substrate and one of the film.", "interface_dipole_eV": "How far joining raises the film's levels against the substrate's, from where a common vacuum level puts them."}, "search": ["the learned potential PET-MAD, with D3's dispersion, relaxed 30 placings of 3 pairs of endings, and has a work of separation of 3.08 J/m² for this one", "GdGaO₃ ends, before relaxing and in one cell of its face, in O₂, GdO at 0.8 Å, Ga₂O at 1.2 Å, Gd at 1.5 Å", "Nb₃Ge ends, before relaxing and in one cell of its face, in Nb₂, Nb₂ at 0.9 Å, Nb₂ at 1.8 Å, Ge₂ at 2.7 Å", "the potential has no spin, and was given Y in place of Gd"], "other_endings": ["in the same DFT with Nb₃Ge ending in Ge, Nb₂ at 0.9 Å, Nb₂ at 1.8 Å, Nb₂ at 2.7 Å (the cut goes through a plane of Ge₂, and leaves it partly filled, with Ge), which ranks 0.95 J/m² behind: electron barrier 1.47 eV, hole barrier 4.35 eV, dipole +0.98 eV and work of separation 2.03 J/m², with a bare work function of 4.43 eV for Nb₃Ge and Nb–O nearest across (its joined cell's furthest atom, of Ge, moved 0.59 Å)", "in the same DFT with Nb₃Ge ending in Ge₂, Nb₂ at 0.9 Å, Nb₂ at 1.8 Å, Nb₂ at 2.7 Å, which ranks 1.25 J/m² behind: electron barrier 1.83 eV, hole barrier 3.99 eV, dipole +1.00 eV and work of separation 1.73 J/m², with a bare work function of 4.81 eV for Nb₃Ge and Ge–O nearest across (its joined cell's furthest atom, of Ge, moved 0.52 Å)"], "bonding": "shortest distance across 2.00 Å (Nb–O, the film's atom first); contacts within 1.17 times their covalent radii and 0.7 Å of both atoms' shortest: Nb–O 12.5 per nm² at 2.00–2.25 Å, Nb–Ga 5.0 per nm² at 2.67–2.75 Å", "structure": {"cell_A": [[5.285, 0.0, 0.0], [0.0, 7.578, 0.0], [0.0, 0.0, 46.08]], "symbols": "O O Gd O Ga Ga O Gd O O O O Gd O Ga Ga O Gd O O O O Gd O Ga Ga O Gd O O O O Gd O Ga Ga O Gd O O O O Gd O Ga Ga O Gd O O O O Gd O Ga Ga O Gd O O O O Gd O Ga Ga O Gd O O Ge Ge Nb Nb Nb Nb Nb Nb Ge Ge Nb Nb Nb Nb Nb Nb Ge Ge Nb Nb Nb Nb Nb Nb Ge Ge Nb Nb Nb Nb Nb Nb", "substrate_atoms": 70, "positions_from_the_learned_potential_A": [[3.55, 3.64, 6.57], [3.55, 0.15, 6.58], [2.8, 5.69, 7.2], [0.56, 1.9, 7.19], [5.17, 0.13, 7.54], [5.17, 3.66, 7.54], [4.97, 5.68, 7.54], [2.69, 1.9, 7.66], [1.57, 4.18, 8.51], [1.57, 7.18, 8.51], [4.28, 3.39, 9.21], [4.28, 0.39, 9.21], [0.15, 5.68, 9.82], [2.08, 1.9, 9.98], [2.63, 0.02, 10.18], [2.63, 3.77, 10.18], [3.18, 5.68, 10.3], [5.2, 1.89, 10.59], [1.07, 4.2, 11.31], [1.07, 7.16, 11.31], [3.69, 3.4, 11.85], [3.69, 0.39, 11.85], [2.55, 5.68, 12.61], [0.53, 1.89, 12.79], [0.0, 0.0, 12.95], [0.0, 3.79, 12.95], [4.76, 5.68, 13.12], [2.73, 1.89, 13.3], [1.6, 4.18, 14.06], [1.6, 7.19, 14.06], [4.24, 3.4, 14.61], [4.24, 0.39, 14.61], [0.09, 5.68, 15.37], [2.12, 1.89, 15.55], [2.64, 0.0, 15.72], [2.64, 3.79, 15.72], [3.17, 5.68, 15.88], [5.2, 1.89, 16.07], [1.05, 4.18, 16.82], [1.05, 7.19, 16.82], [3.69, 3.4, 17.38], [3.69, 0.39, 17.38], [2.55, 5.68, 18.13], [0.53, 1.89, 18.32], [0.0, 0.0, 18.48], [0.0, 3.79, 18.48], [4.76, 5.68, 18.65], [2.73, 1.89, 18.83], [1.6, 4.18, 19.59], [1.6, 7.19, 19.59], [4.2, 3.4, 20.1], [4.25, 0.49, 20.18], [0.11, 5.66, 20.89], [2.05, 1.83, 21.22], [2.67, 7.56, 21.21], [2.61, 3.84, 21.18], [3.22, 5.73, 21.4], [5.12, 2.11, 21.69], [1.05, 4.15, 22.23], [1.05, 7.05, 22.46], [3.62, 3.47, 22.77], [3.65, 0.33, 22.96], [2.53, 5.53, 23.6], [0.29, 1.75, 24.04], [5.25, 7.44, 23.96], [5.15, 2.41, 25.88], [4.5, 5.84, 24.62], [2.49, 2.0, 23.83], [2.0, 3.94, 25.0], [1.43, 6.99, 25.34], [2.88, 6.33, 39.5], [0.24, 2.39, 39.51], [0.24, 7.08, 38.9], [2.88, 1.64, 38.91], [4.21, 4.36, 38.01], [1.56, 4.35, 38.01], [0.24, 1.38, 37.08], [2.88, 7.32, 37.08], [2.88, 2.48, 36.22], [0.24, 6.22, 36.21], [0.24, 3.44, 35.4], [2.88, 5.27, 35.4], [4.2, 0.56, 34.46], [1.56, 0.56, 34.46], [0.24, 5.28, 33.56], [2.88, 3.42, 33.56], [2.88, 6.24, 32.7], [0.24, 2.45, 32.7], [0.24, 7.21, 31.83], [2.88, 1.49, 31.84], [4.2, 4.36, 30.94], [1.55, 4.36, 30.93], [0.23, 1.48, 30.0], [2.88, 7.19, 30.0], [2.86, 2.46, 29.27], [0.28, 6.22, 29.17], [0.22, 3.5, 28.28], [2.93, 5.24, 28.31], [4.17, 0.54, 27.64], [1.57, 0.46, 27.16], [0.08, 5.61, 26.42], [2.64, 3.28, 26.66]], "relaxed_positions_A": [[3.55, 3.64, 6.57], [3.55, 0.15, 6.58], [2.8, 5.69, 7.2], [0.56, 1.9, 7.19], [5.17, 0.13, 7.54], [5.17, 3.66, 7.54], [4.97, 5.68, 7.54], [2.69, 1.9, 7.66], [1.57, 4.18, 8.51], [1.57, 7.18, 8.51], [4.28, 3.39, 9.21], [4.28, 0.39, 9.21], [0.15, 5.68, 9.82], [2.08, 1.9, 9.98], [2.63, 0.02, 10.18], [2.63, 3.77, 10.18], [3.18, 5.68, 10.3], [5.2, 1.89, 10.59], [1.07, 4.2, 11.31], [1.07, 7.16, 11.31], [3.69, 3.4, 11.85], [3.69, 0.39, 11.85], [2.55, 5.68, 12.61], [0.53, 1.89, 12.79], [0.0, 0.0, 12.95], [0.0, 3.79, 12.95], [4.76, 5.68, 13.12], [2.73, 1.89, 13.3], [1.6, 4.18, 14.06], [1.6, 7.19, 14.06], [4.24, 3.4, 14.61], [4.24, 0.39, 14.61], [0.09, 5.68, 15.37], [2.12, 1.89, 15.55], [2.64, 0.0, 15.72], [2.64, 3.79, 15.72], [3.17, 5.68, 15.88], [5.2, 1.89, 16.07], [1.05, 4.18, 16.82], [1.05, 7.19, 16.82], [3.69, 3.4, 17.38], [3.69, 0.39, 17.38], [2.55, 5.68, 18.13], [0.53, 1.89, 18.32], [0.0, 0.0, 18.48], [0.0, 3.79, 18.48], [4.76, 5.68, 18.65], [2.73, 1.89, 18.83], [1.6, 4.18, 19.59], [1.6, 7.19, 19.59], [4.21, 3.41, 20.11], [4.25, 0.47, 20.16], [0.11, 5.66, 20.91], [2.1, 1.84, 21.21], [2.67, 7.56, 21.22], [2.62, 3.84, 21.2], [3.19, 5.73, 21.37], [5.14, 2.08, 21.71], [1.07, 4.12, 22.26], [1.06, 7.1, 22.46], [3.63, 3.51, 22.81], [3.65, 0.32, 22.97], [2.58, 5.58, 23.63], [0.28, 1.74, 24.06], [5.27, 7.45, 23.99], [5.07, 2.35, 25.89], [4.56, 5.88, 24.7], [2.5, 2.02, 23.89], [1.79, 4.12, 25.14], [1.5, 7.0, 25.32], [2.97, 6.19, 39.49], [0.32, 2.25, 39.49], [0.33, 6.93, 38.89], [2.96, 1.5, 38.89], [4.29, 4.21, 37.99], [1.65, 4.21, 37.99], [0.33, 1.24, 37.06], [2.97, 7.18, 37.06], [2.97, 2.34, 36.2], [0.33, 6.08, 36.2], [0.33, 3.3, 35.38], [2.97, 5.12, 35.38], [4.29, 0.42, 34.44], [1.65, 0.41, 34.44], [0.32, 5.14, 33.54], [2.97, 3.27, 33.54], [2.97, 6.1, 32.68], [0.33, 2.31, 32.68], [0.33, 7.06, 31.81], [2.97, 1.35, 31.82], [4.28, 4.23, 30.96], [1.64, 4.22, 30.94], [0.3, 1.34, 29.99], [2.9, 7.03, 29.99], [2.92, 2.32, 29.27], [0.35, 6.05, 29.15], [0.25, 3.34, 28.32], [3.02, 5.08, 28.34], [4.24, 0.45, 27.69], [1.63, 0.33, 27.17], [0.38, 5.31, 26.31], [2.62, 3.17, 26.69]], "largest_force_eV_per_A": 0.021}, "notes_on_the_results": {"warnings": ["The joined cell has rearranged, moving an atom of Ga in GdGaO₃ by 2.4 Å, and another search could end elsewhere.", "The crystals have begun to react or mix, and the values include that. These atoms have lost at least half of their shortest bonds to their own crystal, and are bonded to the other: 1 Ga of GdGaO₃ (from O to Nb) and 1 O of GdGaO₃ (from Ga to Nb)."]}, "run_times": ["structure search with the learned potential PET-MAD and D3 (102 atoms): 217 s on 16 vCPUs (Intel Xeon).", "r²SCAN+rVV10 potentials and edges of a bulk crystal in our DFT code (20 atoms): 6 s on 16 vCPUs (AMD EPYC).", "HSE06 band edges of a bulk crystal in our DFT code (20 atoms): 21 s on 60 vCPUs (AMD EPYC).", "r²SCAN+rVV10 relaxation of a slab in our DFT code, 4 runs (70 to 102 atoms): 166 to 1,884 s each on 16 vCPUs (AMD EPYC, Intel Xeon).", "r²SCAN+rVV10 single point of a slab in our DFT code, 4 runs (70 to 102 atoms): 100 to 725 s each on 16 vCPUs (AMD EPYC).", "r²SCAN+rVV10 relaxation of a slab in our DFT code, 3 runs (32 atoms): 48 to 64 s each on 16 vCPUs (AMD EPYC, Intel Xeon).", "r²SCAN+rVV10 single point of a slab in our DFT code, 3 runs (32 atoms): 18 to 29 s each on 16 vCPUs (AMD EPYC)."]}